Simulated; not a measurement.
{"series": "Competing phases: a (hkl) superlattice of rock-salt MgO and BeO, with 5 and 1 planes of cations in turn, stress-free", "what_changes": "the layers' plane", "about": "These values are gathered from the members' own records, and the series may have further members that aren't given here. A pair of members is compared in the methods that have both. The methods disagree on it if two put it in opposite orders, each by more than any stated margin, and it's otherwise too close to tell if one is within that margin. Signs are counted likewise. A percentage is null where the mean size is within the margin. Agreement between methods doesn't show that they're right.", "quantities": [{"quantity": "its energy over the compounds into which it could split, in meV per formula unit", "methods_and_checks": ["DFT in VASP at 0 K, in small ordered cells, from structures that the learned potential PET-MAD proposed. Each functional has its own relaxations, but for HSE06, which is on the r²SCAN+rVV10 structures. For such cells it has no check against measurements."], "members": [{"member": "(001)", "r²SCAN+rVV10": 201.0, "PBEsol": 192.3, "LDA": 200.3, "HSE06": 197.7}, {"member": "(110)", "r²SCAN+rVV10": 171.3, "PBEsol": 167.7, "LDA": 176.8, "HSE06": 168.1}, {"member": "(111)", "r²SCAN+rVV10": 148.1, "PBEsol": 143.1, "LDA": 148.2, "HSE06": 147.5}], "agreement": {"margin": 1.5, "all methods": {"on_each_member's_sign": {"agree": 3, "disagree": 0}, "on_each_pair's_order": {"agree": 3, "disagree": 0}}, "PBEsol against r²SCAN+rVV10": {"on_each_member's_sign": {"agree": 3, "disagree": 0}, "on_each_pair's_order": {"agree": 3, "disagree": 0}, "mean_difference": -5.77, "mean_absolute_difference_as_percent_of_the_mean_size": 3.3, "mean_absolute_difference_in_changes_between_members_as_percent_of_their_mean_size": 9.6}, "LDA against r²SCAN+rVV10": {"on_each_member's_sign": {"agree": 3, "disagree": 0}, "on_each_pair's_order": {"agree": 3, "disagree": 0}, "mean_difference": 1.63, "mean_absolute_difference_as_percent_of_the_mean_size": 1.2, "mean_absolute_difference_in_changes_between_members_as_percent_of_their_mean_size": 11.7}, "HSE06 against r²SCAN+rVV10": {"on_each_member's_sign": {"agree": 3, "disagree": 0}, "on_each_pair's_order": {"agree": 3, "disagree": 0}, "mean_difference": -2.37, "mean_absolute_difference_as_percent_of_the_mean_size": 1.4, "mean_absolute_difference_in_changes_between_members_as_percent_of_their_mean_size": 5.1}}}]}